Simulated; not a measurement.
{"material": "amorphous Ge₃₇Si₁₀S₅₃", "family": "chalcogenide glasses", "design": {"Ge": 37, "As": 0, "Sb": 0, "Si": 10, "Ga": 0, "chalcogens": {"S": 100}}, "nominal_atomic_percent": {"Ge": 37, "Si": 10, "S": 53.0}, "method": "One small cell of this glass, which a learned potential quenched from the melt. r²SCAN-D3 in the DFT code relaxed the atoms without spin, in a cell whose volume the potential had set, and HSE06 was run on the result. A gap lies between a cell's highest filled and lowest empty levels at Γ. The gap without tail states leaves about four orbitals per hundred atoms out of each band. The formation energy is from the elements' crystals, with no correction. The quench is many orders of magnitude faster than any real melt's, and the glass has no hydrogen or pores, so a deposited film may be denser or lighter. This composition may crystallise or unmix when it is really melted. In tests r²SCAN-D3 lowered the potential's resting cells by 20 to 75 meV/atom, so the potential's structures are approximate.", "check_against_measurements": "None of these values has been checked against measurements.", "atoms_in_the_cell": {"Ge": 30, "S": 43, "Si": 8}, "shows_crystalline_order": false, "formation_energy_ev_per_atom": -0.301, "r2scan_gap_ev": 0.779, "r2scan_gap_without_tail_states_ev": 2.127, "hse06_gap_ev": 1.178, "hse06_gap_without_tail_states_ev": 2.585, "relaxation": {"converged": true, "steps": 16, "energy_change_ev": -1.929, "largest_force_left_ev_per_angstrom": 0.045}, "structure_from_the_learned_potential": {"cubic_cell_side_angstrom": 12.677, "positions_angstrom": {"Ge": [[2.408, 7.564, 9.382], [12.255, 10.118, 9.996], [5.669, 6.372, 0.123], [2.323, 2.628, 5.046], [11.531, 4.829, 7.482], [5.414, 9.952, 8.787], [0.687, 5.651, 1.24], [0.217, 2.969, 11.037], [4.988, 3.634, 8.766], [8.125, 6.013, 12.255], [6.915, 2.592, 10.121], [7.93, 10.759, 11.195], [9.947, 0.006, 3.132], [2.616, 10.75, 5.283], [4.309, 6.365, 10.701], [8.377, 9.485, 6.068], [12.631, 12.523, 12.179], [0.886, 1.566, 3.098], [6.582, 11.722, 3.815], [4.42, 8.799, 4.706], [6.453, 7.062, 3.968], [5.706, 7.715, 7.653], [5.65, 12.358, 8.219], [7.594, 0.24, 9.746], [4.59, 12.634, 12.439], [8.63, 2.449, 5.158], [10.748, 8.915, 8.199], [3.833, 12.594, 6.436], [0.519, 8.301, 3.381], [10.172, 6.224, 2.82]], "S": [[8.129, 8.557, 3.185], [10.89, 1.744, 11.656], [4.152, 0.489, 9.988], [11.77, 5.006, 11.656], [11.854, 7.457, 1.523], [10.941, 10.555, 3.51], [11.996, 4.361, 2.844], [9.532, 0.479, 8.58], [2.345, 1.477, 6.989], [8.841, 3.757, 9.693], [2.015, 6.322, 3.39], [7.6, 11.117, 0.862], [8.574, 9.744, 8.394], [5.865, 9.665, 10.931], [0.77, 4.162, 5.992], [10.364, 7.21, 9.744], [8.466, 12.61, 5.035], [3.269, 1.758, 0.571], [6.826, 2.585, 6.719], [6.031, 10.333, 5.698], [7.092, 2.957, 3.474], [8.964, 4.89, 1.318], [3.53, 4.135, 10.839], [3.001, 10.155, 8.74], [3.812, 7.435, 6.486], [12.038, 2.788, 8.713], [0.696, 12.37, 9.746], [0.499, 10.572, 6.173], [5.388, 8.346, 1.232], [11.99, 7.127, 5.094], [4.125, 4.059, 5.06], [0.745, 5.858, 8.663], [4.559, 4.875, 1.419], [11.798, 0.914, 4.653], [4.754, 0.737, 4.426], [11.151, 10.762, 11.84], [0.86, 8.112, 11.127], [7.445, 7.203, 6.222], [8.81, 8.228, 12.559], [2.738, 11.093, 12.237], [1.69, 11.835, 3.374], [5.914, 5.878, 9.095], [6.549, 2.761, 12.376]], "Si": [[5.657, 2.636, 4.959], [12.509, 11.57, 4.45], [2.633, 11.646, 10.228], [4.498, 3.339, 12.641], [10.225, 2.148, 9.653], [12.277, 6.558, 10.3], [7.418, 9.05, 1.244], [0.355, 5.447, 4.388]]}}, "structure_relaxed_by_dft": {"cubic_cell_side_angstrom": 12.677, "positions_angstrom": {"Ge": [[2.32, 7.732, 9.117], [11.794, 10.175, 10.302], [5.746, 6.318, 0.121], [2.27, 2.623, 5.154], [11.5, 4.468, 7.411], [6.024, 9.87, 8.767], [0.567, 5.539, 1.397], [0.104, 3.301, 11.103], [4.991, 4.038, 8.617], [8.174, 5.74, 12.08], [6.861, 2.72, 9.855], [8.152, 10.251, 11.383], [10.199, 0.163, 3.107], [2.773, 10.723, 5.258], [4.325, 6.696, 10.759], [8.412, 9.498, 5.846], [0.006, 12.596, 12.298], [0.872, 1.898, 3.101], [6.702, 12.072, 3.682], [4.544, 8.881, 4.783], [6.223, 7.012, 3.832], [5.825, 7.687, 7.623], [5.645, 12.297, 8.359], [7.502, 0.273, 9.928], [4.636, 12.633, 12.397], [8.616, 2.6, 4.83], [10.546, 9.127, 8.2], [3.969, 12.539, 6.498], [0.253, 8.258, 3.451], [9.835, 6.033, 2.997]], "S": [[8.201, 8.193, 3.223], [10.939, 1.81, 11.73], [4.009, 0.316, 9.958], [11.413, 5.184, 11.638], [11.64, 7.24, 1.715], [11.118, 10.667, 3.402], [12.257, 4.078, 3.196], [9.515, 0.333, 8.801], [2.454, 1.422, 7.056], [8.91, 3.727, 9.498], [1.995, 6.41, 3.378], [7.696, 10.933, 0.97], [8.358, 10.093, 8.157], [5.92, 9.469, 10.924], [1.156, 4.345, 6.25], [9.942, 7.362, 9.553], [8.615, 0.089, 4.942], [3.267, 1.802, 0.385], [6.924, 2.854, 6.48], [6.189, 10.461, 5.512], [6.932, 2.813, 3.164], [8.808, 4.842, 1.436], [3.627, 4.327, 10.651], [3.075, 9.966, 8.819], [3.888, 7.499, 6.57], [12.103, 2.604, 8.792], [0.605, 12.053, 9.92], [0.704, 10.489, 6.16], [5.441, 8.246, 1.351], [11.98, 7.035, 5.298], [4.037, 4.031, 4.872], [0.271, 5.858, 8.609], [4.384, 4.9, 1.287], [11.995, 0.877, 4.716], [4.769, 0.737, 4.534], [11.234, 10.795, 12.356], [0.491, 8.254, 10.894], [7.459, 7.241, 6.153], [8.755, 8.071, 12.537], [2.781, 10.993, 12.385], [1.926, 11.698, 3.353], [6.116, 6.146, 9.258], [6.529, 2.855, 12.152]], "Si": [[5.665, 2.702, 4.809], [0.063, 11.527, 4.41], [2.628, 11.349, 10.346], [4.496, 3.412, 12.467], [10.224, 2.079, 9.706], [11.829, 6.657, 10.185], [7.495, 8.882, 1.337], [0.505, 5.496, 4.576]]}}, "run_times": ["a learned potential's quench at 0.5 K/ps in LAMMPS, 4 melts to a run, 4 runs (400 atoms): 5,573 to 8,247 s each on 4 vCPUs (AMD EPYC, Intel Xeon).", "a learned potential's quench of 6 small cells in LAMMPS (81 atoms): 250 s on 4 vCPUs (AMD EPYC).", "r²SCAN-D3 relaxation, 6 runs (79 to 81 atoms): 90 to 247 s each on 16 vCPUs (AMD EPYC, Intel Xeon).", "r²SCAN-D3 single point, 6 runs (79 to 81 atoms): 7 to 16 s each on 16 vCPUs (AMD EPYC, Intel Xeon).", "HSE06 single point, 6 runs (79 to 81 atoms): 15 to 50 s each on 16 vCPUs (AMD EPYC, Intel Xeon)."]}